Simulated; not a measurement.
{"series": "Thermal ALD from [CuCl]3 and Al(CH3)3 and then H2", "what_changes": "the film or its face", "about": "These values are gathered from the members' own records, and the series may have further members that aren't given here. A pair of members is compared in the methods that have both. The methods disagree on it if two put it in opposite orders, each by more than any stated margin, and it's otherwise too close to tell if one is within that margin. Signs are counted likewise. A percentage is null where the mean size is within the margin. Agreement between methods doesn't show that they're right.", "quantities": [{"quantity": "the lowest temperature at which the film grows, limited or not, in K", "methods_and_checks": ["Our own mean-field simulations of thermal ALD on one face of the film, every 25 °C from 50 to 650 °C, with rate constants from plane-wave DFT: rev-vdW-DF2's structures and vibrations, and each functional's single points. Doses are 10 Pa of the precursor for 2 s and 100 Pa of each co-reactant for 10 s. optB88-vdW is close kin to rev-vdW-DF2, and RPBE has no dispersion, which can give a molecule a false barrier to landing. The model has only the film's own surface and buries free carbon only where a quantity says so, so it can miss the decomposition that ends a real window. It assumes that by-products never return, so that an uphill cycle can run, that a dose of Si or B limits itself, and that just one layer of a compound film can react in a cycle, and mixes freely. It also assumes that H and a co-reactant's own species don't crowd the precursor's, though in DFT's layers they do. Many windows rest on that, so a note gives rev-vdW-DF2's value with shared crowding where it differs. Each cycle has its own list of steps, whose choice can change a carbon-bearing precursor's growth hundreds of times, and decide whether there is any. A full layer can jam, since a step's products need their whole size in it, which can give a false lack of growth. Growth can be very sensitive to those sizes: making one residue 7% smaller cut one cycle's a hundredfold, and giving fragments that differ only in H their own sizes, in place of one, moved some onsets by over 200 K, in several functionals alike. Growth counts as the film's where it's near its composition, the precursor doesn't go on depositing with its residues, and no one foreign solid stays favoured, with over one atom a nm² of its foreign elements on the face, through all the doses (in unlimited growth, the precursor's) of the last cycle, or of most of the last ones where they swing. One usually is after some dose, so a real film may be impure. Growth doesn't count as self-limited where a longer dose of the precursor, or of a co-reactant with Al or Zn, was found to raise the deposit steeply, to several layers. All four functionals put every checked deposition from a halide, a carbonyl or RuO4 too far uphill, by about half of its enthalpy's mean size, so a lack of growth, or etching, may be false even where they agree. This model missed our pass mark against published processes (70% of each outcome right, and temperatures within 50 K, better than guessing their median and 75% in order). So did an earlier version, whose cases guided its changes. It ran at its own doses, on flat faces, and is fitted to no case, but wasn't built blind to any. Growth counted, self-limited or not, at any temperature that the paper tried, unless one foreign solid stayed favoured. The figures are rev-vdW-DF2's. Its new cases are too few for a pass. Of 6 processes that grew the metal, it grew it in 3, but all of those are just old cases with one more dose. In 6 that grew an oxide or a nitride, it grew no metal, but nothing else either. For 7 precursors, its temperatures of decomposition were a mean 219 K from the published ones (42% of the absolute temperature; +162 K with its sign), or 120 K (23%; +40 K) if their carbon can become graphite, against 85 K for guessing their median. Many of the published ones are only upper bounds, and one is disputed. On the old cases, which are no test of the changes, it grew the metal in 19 of the 24 that did (RPBE in 4, and rev-vdW-DF2 in 2 if every adsorbate crowds every other), and wrongly in 3 of the 11 that didn't. It was off by 78 K (16%; +58 K) in 18 lowest reported temperatures of growth, against 47 K for guessing, and by 267 K (50%; +255 K) in 8 of decomposition, or 126 K (24%; +37 K) with graphite, against 86 K. Temperatures outside 50 to 650 °C count as those ends, and without graphite 9 of the 15 precursors didn't decompose below 650 °C. Most of the processes that grew the metal burn the ligands of Ru, Rh or Ir, and none confirms the model's growth from a chloride, or of a silicide or an aluminide. The model also missed our pass mark on published processes for Co, Cu, Ni, Pt, W and four nitrides, with no silicide or aluminide among them. They were listed beforehand, but the model was then changed after runs on closely related cycles, and a few weren't calculated. In rev-vdW-DF2 it grew the metal in 13 of 15 that did (7 if every adsorbate crowds every other, and 4 in RPBE), though two of those were only a Cu precursor's own decomposition. The count stayed at 13 until more of nitrogen's steps were added, which made it 14, but that came after these results had been seen, so the gain is no test. It grew the metal in just 2 of 12 more that had been set aside as poorer tests. It grew a conducting nitride in 2 of 10 that did, and only from 450 °C. Of 28 that gave an oxide, another nitride or nothing, it wrongly grew the conductor in 11 (4 with that crowding), and nothing in 14. With O₂ or O₃ as the only co-reactant, all 12 processes of Co, Cu, Ni and W really gave oxides, but it gave the metal in 7. It was off by a mean 122 K (23% of the absolute temperature; +89 K with its sign) in 11 lowest reported temperatures of growth, most of all on the nitrides, against 79 K for guessing their median. In 11 temperatures of decomposition, many only bounds and none on Cu or Ni, it was off by 264 K (51%; +264 K), or 135 K (26%; +84 K) with graphite, against 66 K. Those figures count as 650 °C the 2 that didn't grow below that, and the 7 that didn't decompose (1 with graphite)."], "members": [{"member": "η₂-CuAl(001)", "note": "With shared crowding, 723 K. For this halide the functionals may err downhill. rev-vdW-DF2's enthalpy of 1/4 [CuCl]4(g) → Cu(s) + 1/2 Cl2(g) at 25 °C is 0.72 eV, 28% under ωB97M-V's 1.00 (which uses the metal's measured sublimation), and optB88-vdW's is near it. So their growth, above all by the precursor alone, may be false or begin too cold. Any metal from the precursor by itself grows at this compound face's rates, though it would soon cover the face, so such growth may be false. In rev-vdW-DF2 CuCl's dose is over 10,000 times its vapour pressure at 50 °C, so it would probably just condense there. The model doesn't let it, so any growth there may be false. In rev-vdW-DF2 at 325 to 400 °C a dose converts or removes nearly all of the main solid in the one layer within reach, so with a deeper reach it might go on. Near or below the simulated amounts of CH3* and Cl*, DFT's layers rebuild the face or react, so their saturation is unsure, and a real face may go on reacting.", "rev-vdW-DF2": 698.0, "r²SCAN+rVV10": 623.0, "optB88-vdW": 698.0, "RPBE": 648.0}, {"member": "θ-CuAl₂(001)", "note": "None up to 923 K in rev-vdW-DF2, optB88-vdW and RPBE. The cycles already deposit from 798 K in rev-vdW-DF2 (solid C) and 748 K in optB88-vdW (solid C), and only the favouring of that solid keeps this from counting. How much of it would form wasn't calculated. For this halide the functionals may err downhill. rev-vdW-DF2's enthalpy of 1/4 [CuCl]4(g) → Cu(s) + 1/2 Cl2(g) at 25 °C is 0.72 eV, 28% under ωB97M-V's 1.00 (which uses the metal's measured sublimation), and optB88-vdW's is near it. So their growth, above all by the precursor alone, may be false or begin too cold. Any metal from the precursor by itself grows at this compound face's rates, though it would soon cover the face, so such growth may be false. In rev-vdW-DF2 CuCl's dose is over 10,000 times its vapour pressure at 50 °C, so it would probably just condense there. The model doesn't let it, so any growth there may be false. In rev-vdW-DF2 at 300 to 400 °C a dose converts or removes nearly all of the main solid in the one layer within reach, so with a deeper reach it might go on. Near or below the simulated amounts of Cu*, CH3*, CH* and Cl*, DFT's layers rebuild the face or react, so their saturation is unsure, and a real face may go on reacting.", "r²SCAN+rVV10": 673.0}, {"member": "θ-CuAl₂(101)", "note": "None up to 923 K in optB88-vdW. With shared crowding, none. The cycles already deposit from 698 K in RPBE (solid C), and only the favouring of that solid keeps this from counting. How much of it would form wasn't calculated. For this halide the functionals may err downhill. rev-vdW-DF2's enthalpy of 1/4 [CuCl]4(g) → Cu(s) + 1/2 Cl2(g) at 25 °C is 0.72 eV, 28% under ωB97M-V's 1.00 (which uses the metal's measured sublimation), and optB88-vdW's is near it. So their growth, above all by the precursor alone, may be false or begin too cold. Any metal from the precursor by itself grows at this compound face's rates, though it would soon cover the face, so such growth may be false. In rev-vdW-DF2 CuCl's dose is over 10,000 times its vapour pressure at 50 °C, so it would probably just condense there. The model doesn't let it, so any growth there may be false. At 225 °C in r²SCAN+rVV10 the cycles don't settle, but swing, and their mean is given. Such swings need the model's uniform layer, and may not be real. In rev-vdW-DF2 at 200 to 400 °C a dose converts or removes nearly all of the main solid in the one layer within reach, so with a deeper reach it might go on. Near or below the simulated amounts of Cu* and Cl*, DFT's layers rebuild the face or react, so their saturation is unsure, and a real face may go on reacting.", "rev-vdW-DF2": 673.0, "r²SCAN+rVV10": 523.0, "RPBE": 723.0}], "agreement": {"margin": 25.0, "all methods but RPBE": {"on_each_member's_sign": {"agree": 2, "disagree": 0}, "on_each_pair's_order": {"agree": 0, "disagree": 0, "too_close_to_tell": 1}}, "all methods": {"on_each_member's_sign": {"agree": 2, "disagree": 0}, "on_each_pair's_order": {"agree": 0, "disagree": 1}}, "rev-vdW-DF2 against r²SCAN+rVV10": {"on_each_member's_sign": {"agree": 2, "disagree": 0}, "on_each_pair's_order": {"agree": 0, "disagree": 0, "too_close_to_tell": 1}, "mean_difference": 112.0, "mean_absolute_difference_as_percent_of_the_mean_size": 19.6, "mean_absolute_difference_in_changes_between_members_as_percent_of_their_mean_size": 75.0}, "RPBE against r²SCAN+rVV10": {"on_each_member's_sign": {"agree": 2, "disagree": 0}, "on_each_pair's_order": {"agree": 0, "disagree": 1}, "mean_difference": 112.0, "mean_absolute_difference_as_percent_of_the_mean_size": 19.6, "mean_absolute_difference_in_changes_between_members_as_percent_of_their_mean_size": 175.0}}}, {"quantity": "the lowest temperature at which the precursor by itself goes on depositing its metal, or a carbide, nitride, oxide or phosphide of it, in K", "methods_and_checks": ["Our own mean-field simulations of thermal ALD on one face of the film, every 25 °C from 50 to 650 °C, with rate constants from plane-wave DFT: rev-vdW-DF2's structures and vibrations, and each functional's single points. Doses are 10 Pa of the precursor for 2 s and 100 Pa of each co-reactant for 10 s. optB88-vdW is close kin to rev-vdW-DF2, and RPBE has no dispersion, which can give a molecule a false barrier to landing. The model has only the film's own surface and buries free carbon only where a quantity says so, so it can miss the decomposition that ends a real window. It assumes that by-products never return, so that an uphill cycle can run, that a dose of Si or B limits itself, and that just one layer of a compound film can react in a cycle, and mixes freely. It also assumes that H and a co-reactant's own species don't crowd the precursor's, though in DFT's layers they do. Many windows rest on that, so a note gives rev-vdW-DF2's value with shared crowding where it differs. Each cycle has its own list of steps, whose choice can change a carbon-bearing precursor's growth hundreds of times, and decide whether there is any. A full layer can jam, since a step's products need their whole size in it, which can give a false lack of growth. Growth can be very sensitive to those sizes: making one residue 7% smaller cut one cycle's a hundredfold, and giving fragments that differ only in H their own sizes, in place of one, moved some onsets by over 200 K, in several functionals alike. Growth counts as the film's where it's near its composition, the precursor doesn't go on depositing with its residues, and no one foreign solid stays favoured, with over one atom a nm² of its foreign elements on the face, through all the doses (in unlimited growth, the precursor's) of the last cycle, or of most of the last ones where they swing. One usually is after some dose, so a real film may be impure. Growth doesn't count as self-limited where a longer dose of the precursor, or of a co-reactant with Al or Zn, was found to raise the deposit steeply, to several layers. All four functionals put every checked deposition from a halide, a carbonyl or RuO4 too far uphill, by about half of its enthalpy's mean size, so a lack of growth, or etching, may be false even where they agree. This model missed our pass mark against published processes (70% of each outcome right, and temperatures within 50 K, better than guessing their median and 75% in order). So did an earlier version, whose cases guided its changes. It ran at its own doses, on flat faces, and is fitted to no case, but wasn't built blind to any. Growth counted, self-limited or not, at any temperature that the paper tried, unless one foreign solid stayed favoured. The figures are rev-vdW-DF2's. Its new cases are too few for a pass. Of 6 processes that grew the metal, it grew it in 3, but all of those are just old cases with one more dose. In 6 that grew an oxide or a nitride, it grew no metal, but nothing else either. For 7 precursors, its temperatures of decomposition were a mean 219 K from the published ones (42% of the absolute temperature; +162 K with its sign), or 120 K (23%; +40 K) if their carbon can become graphite, against 85 K for guessing their median. Many of the published ones are only upper bounds, and one is disputed. On the old cases, which are no test of the changes, it grew the metal in 19 of the 24 that did (RPBE in 4, and rev-vdW-DF2 in 2 if every adsorbate crowds every other), and wrongly in 3 of the 11 that didn't. It was off by 78 K (16%; +58 K) in 18 lowest reported temperatures of growth, against 47 K for guessing, and by 267 K (50%; +255 K) in 8 of decomposition, or 126 K (24%; +37 K) with graphite, against 86 K. Temperatures outside 50 to 650 °C count as those ends, and without graphite 9 of the 15 precursors didn't decompose below 650 °C. Most of the processes that grew the metal burn the ligands of Ru, Rh or Ir, and none confirms the model's growth from a chloride, or of a silicide or an aluminide. The model also missed our pass mark on published processes for Co, Cu, Ni, Pt, W and four nitrides, with no silicide or aluminide among them. They were listed beforehand, but the model was then changed after runs on closely related cycles, and a few weren't calculated. In rev-vdW-DF2 it grew the metal in 13 of 15 that did (7 if every adsorbate crowds every other, and 4 in RPBE), though two of those were only a Cu precursor's own decomposition. The count stayed at 13 until more of nitrogen's steps were added, which made it 14, but that came after these results had been seen, so the gain is no test. It grew the metal in just 2 of 12 more that had been set aside as poorer tests. It grew a conducting nitride in 2 of 10 that did, and only from 450 °C. Of 28 that gave an oxide, another nitride or nothing, it wrongly grew the conductor in 11 (4 with that crowding), and nothing in 14. With O₂ or O₃ as the only co-reactant, all 12 processes of Co, Cu, Ni and W really gave oxides, but it gave the metal in 7. It was off by a mean 122 K (23% of the absolute temperature; +89 K with its sign) in 11 lowest reported temperatures of growth, most of all on the nitrides, against 79 K for guessing their median. In 11 temperatures of decomposition, many only bounds and none on Cu or Ni, it was off by 264 K (51%; +264 K), or 135 K (26%; +84 K) with graphite, against 66 K. Those figures count as 650 °C the 2 that didn't grow below that, and the 7 that didn't decompose (1 with graphite)."], "members": [{"member": "η₂-CuAl(001)", "note": "None up to 923 K in RPBE. For this halide the functionals may err downhill. rev-vdW-DF2's enthalpy of 1/4 [CuCl]4(g) → Cu(s) + 1/2 Cl2(g) at 25 °C is 0.72 eV, 28% under ωB97M-V's 1.00 (which uses the metal's measured sublimation), and optB88-vdW's is near it. So their growth, above all by the precursor alone, may be false or begin too cold. Any metal from the precursor by itself grows at this compound face's rates, though it would soon cover the face, so such growth may be false. In rev-vdW-DF2 CuCl's dose is over 10,000 times its vapour pressure at 50 °C, so it would probably just condense there. The model doesn't let it, so any growth there may be false. Near or below the simulated amounts of Cl*, DFT's layers rebuild the face or react, so their saturation is unsure, and a real face may go on reacting.", "rev-vdW-DF2": 748.0, "r²SCAN+rVV10": 798.0, "optB88-vdW": 798.0}, {"member": "θ-CuAl₂(001)", "note": "None up to 923 K in RPBE. For this halide the functionals may err downhill. rev-vdW-DF2's enthalpy of 1/4 [CuCl]4(g) → Cu(s) + 1/2 Cl2(g) at 25 °C is 0.72 eV, 28% under ωB97M-V's 1.00 (which uses the metal's measured sublimation), and optB88-vdW's is near it. So their growth, above all by the precursor alone, may be false or begin too cold. Any metal from the precursor by itself grows at this compound face's rates, though it would soon cover the face, so such growth may be false. In rev-vdW-DF2 CuCl's dose is over 10,000 times its vapour pressure at 50 °C, so it would probably just condense there. The model doesn't let it, so any growth there may be false. Near or below the simulated amounts of Cu* and Cl*, DFT's layers rebuild the face or react, so their saturation is unsure, and a real face may go on reacting.", "rev-vdW-DF2": 748.0, "r²SCAN+rVV10": 798.0, "optB88-vdW": 798.0}, {"member": "θ-CuAl₂(101)", "note": "None up to 923 K in RPBE. For this halide the functionals may err downhill. rev-vdW-DF2's enthalpy of 1/4 [CuCl]4(g) → Cu(s) + 1/2 Cl2(g) at 25 °C is 0.72 eV, 28% under ωB97M-V's 1.00 (which uses the metal's measured sublimation), and optB88-vdW's is near it. So their growth, above all by the precursor alone, may be false or begin too cold. Any metal from the precursor by itself grows at this compound face's rates, though it would soon cover the face, so such growth may be false. In rev-vdW-DF2 CuCl's dose is over 10,000 times its vapour pressure at 50 °C, so it would probably just condense there. The model doesn't let it, so any growth there may be false. Near or below the simulated amounts of Cu* and Cl*, DFT's layers rebuild the face or react, so their saturation is unsure, and a real face may go on reacting.", "rev-vdW-DF2": 748.0, "r²SCAN+rVV10": 798.0, "optB88-vdW": 798.0}], "agreement": {"margin": 25.0, "all methods": {"on_each_member's_sign": {"agree": 3, "disagree": 0}, "on_each_pair's_order": {"agree": 0, "disagree": 0, "too_close_to_tell": 3}}, "r²SCAN+rVV10 against rev-vdW-DF2": {"on_each_member's_sign": {"agree": 3, "disagree": 0}, "on_each_pair's_order": {"agree": 0, "disagree": 0, "too_close_to_tell": 3}, "mean_difference": 50.0, "mean_absolute_difference_as_percent_of_the_mean_size": 6.7, "mean_absolute_difference_in_changes_between_members_as_percent_of_their_mean_size": null}, "optB88-vdW against rev-vdW-DF2": {"on_each_member's_sign": {"agree": 3, "disagree": 0}, "on_each_pair's_order": {"agree": 0, "disagree": 0, "too_close_to_tell": 3}, "mean_difference": 50.0, "mean_absolute_difference_as_percent_of_the_mean_size": 6.7, "mean_absolute_difference_in_changes_between_members_as_percent_of_their_mean_size": null}}}, {"quantity": "the width of the film's window of self-limited growth up to 400 °C, in K (25 for each temperature in it)", "methods_and_checks": ["Our own mean-field simulations of thermal ALD on one face of the film, every 25 °C from 50 to 650 °C, with rate constants from plane-wave DFT: rev-vdW-DF2's structures and vibrations, and each functional's single points. Doses are 10 Pa of the precursor for 2 s and 100 Pa of each co-reactant for 10 s. optB88-vdW is close kin to rev-vdW-DF2, and RPBE has no dispersion, which can give a molecule a false barrier to landing. The model has only the film's own surface and buries free carbon only where a quantity says so, so it can miss the decomposition that ends a real window. It assumes that by-products never return, so that an uphill cycle can run, that a dose of Si or B limits itself, and that just one layer of a compound film can react in a cycle, and mixes freely. It also assumes that H and a co-reactant's own species don't crowd the precursor's, though in DFT's layers they do. Many windows rest on that, so a note gives rev-vdW-DF2's value with shared crowding where it differs. Each cycle has its own list of steps, whose choice can change a carbon-bearing precursor's growth hundreds of times, and decide whether there is any. A full layer can jam, since a step's products need their whole size in it, which can give a false lack of growth. Growth can be very sensitive to those sizes: making one residue 7% smaller cut one cycle's a hundredfold, and giving fragments that differ only in H their own sizes, in place of one, moved some onsets by over 200 K, in several functionals alike. Growth counts as the film's where it's near its composition, the precursor doesn't go on depositing with its residues, and no one foreign solid stays favoured, with over one atom a nm² of its foreign elements on the face, through all the doses (in unlimited growth, the precursor's) of the last cycle, or of most of the last ones where they swing. One usually is after some dose, so a real film may be impure. Growth doesn't count as self-limited where a longer dose of the precursor, or of a co-reactant with Al or Zn, was found to raise the deposit steeply, to several layers. All four functionals put every checked deposition from a halide, a carbonyl or RuO4 too far uphill, by about half of its enthalpy's mean size, so a lack of growth, or etching, may be false even where they agree. This model missed our pass mark against published processes (70% of each outcome right, and temperatures within 50 K, better than guessing their median and 75% in order). So did an earlier version, whose cases guided its changes. It ran at its own doses, on flat faces, and is fitted to no case, but wasn't built blind to any. Growth counted, self-limited or not, at any temperature that the paper tried, unless one foreign solid stayed favoured. The figures are rev-vdW-DF2's. Its new cases are too few for a pass. Of 6 processes that grew the metal, it grew it in 3, but all of those are just old cases with one more dose. In 6 that grew an oxide or a nitride, it grew no metal, but nothing else either. For 7 precursors, its temperatures of decomposition were a mean 219 K from the published ones (42% of the absolute temperature; +162 K with its sign), or 120 K (23%; +40 K) if their carbon can become graphite, against 85 K for guessing their median. Many of the published ones are only upper bounds, and one is disputed. On the old cases, which are no test of the changes, it grew the metal in 19 of the 24 that did (RPBE in 4, and rev-vdW-DF2 in 2 if every adsorbate crowds every other), and wrongly in 3 of the 11 that didn't. It was off by 78 K (16%; +58 K) in 18 lowest reported temperatures of growth, against 47 K for guessing, and by 267 K (50%; +255 K) in 8 of decomposition, or 126 K (24%; +37 K) with graphite, against 86 K. Temperatures outside 50 to 650 °C count as those ends, and without graphite 9 of the 15 precursors didn't decompose below 650 °C. Most of the processes that grew the metal burn the ligands of Ru, Rh or Ir, and none confirms the model's growth from a chloride, or of a silicide or an aluminide. The model also missed our pass mark on published processes for Co, Cu, Ni, Pt, W and four nitrides, with no silicide or aluminide among them. They were listed beforehand, but the model was then changed after runs on closely related cycles, and a few weren't calculated. In rev-vdW-DF2 it grew the metal in 13 of 15 that did (7 if every adsorbate crowds every other, and 4 in RPBE), though two of those were only a Cu precursor's own decomposition. The count stayed at 13 until more of nitrogen's steps were added, which made it 14, but that came after these results had been seen, so the gain is no test. It grew the metal in just 2 of 12 more that had been set aside as poorer tests. It grew a conducting nitride in 2 of 10 that did, and only from 450 °C. Of 28 that gave an oxide, another nitride or nothing, it wrongly grew the conductor in 11 (4 with that crowding), and nothing in 14. With O₂ or O₃ as the only co-reactant, all 12 processes of Co, Cu, Ni and W really gave oxides, but it gave the metal in 7. It was off by a mean 122 K (23% of the absolute temperature; +89 K with its sign) in 11 lowest reported temperatures of growth, most of all on the nitrides, against 79 K for guessing their median. In 11 temperatures of decomposition, many only bounds and none on Cu or Ni, it was off by 264 K (51%; +264 K), or 135 K (26%; +84 K) with graphite, against 66 K. Those figures count as 650 °C the 2 that didn't grow below that, and the 7 that didn't decompose (1 with graphite)."], "members": [{"member": "η₂-CuAl(001)", "note": "For this halide the functionals may err downhill. rev-vdW-DF2's enthalpy of 1/4 [CuCl]4(g) → Cu(s) + 1/2 Cl2(g) at 25 °C is 0.72 eV, 28% under ωB97M-V's 1.00 (which uses the metal's measured sublimation), and optB88-vdW's is near it. So their growth, above all by the precursor alone, may be false or begin too cold. Any metal from the precursor by itself grows at this compound face's rates, though it would soon cover the face, so such growth may be false. In rev-vdW-DF2 CuCl's dose is over 10,000 times its vapour pressure at 50 °C, so it would probably just condense there. The model doesn't let it, so any growth there may be false. In rev-vdW-DF2 at 325 to 400 °C a dose converts or removes nearly all of the main solid in the one layer within reach, so with a deeper reach it might go on. Near or below the simulated amounts of CH3* and Cl*, DFT's layers rebuild the face or react, so their saturation is unsure, and a real face may go on reacting.", "rev-vdW-DF2": 0.0, "r²SCAN+rVV10": 0.0, "optB88-vdW": 0.0, "RPBE": 0.0}, {"member": "θ-CuAl₂(001)", "note": "For this halide the functionals may err downhill. rev-vdW-DF2's enthalpy of 1/4 [CuCl]4(g) → Cu(s) + 1/2 Cl2(g) at 25 °C is 0.72 eV, 28% under ωB97M-V's 1.00 (which uses the metal's measured sublimation), and optB88-vdW's is near it. So their growth, above all by the precursor alone, may be false or begin too cold. Any metal from the precursor by itself grows at this compound face's rates, though it would soon cover the face, so such growth may be false. In rev-vdW-DF2 CuCl's dose is over 10,000 times its vapour pressure at 50 °C, so it would probably just condense there. The model doesn't let it, so any growth there may be false. In rev-vdW-DF2 at 300 to 400 °C a dose converts or removes nearly all of the main solid in the one layer within reach, so with a deeper reach it might go on. Near or below the simulated amounts of Cu*, CH3*, CH* and Cl*, DFT's layers rebuild the face or react, so their saturation is unsure, and a real face may go on reacting.", "rev-vdW-DF2": 0.0, "r²SCAN+rVV10": 0.0, "optB88-vdW": 0.0, "RPBE": 0.0}, {"member": "θ-CuAl₂(101)", "note": "For this halide the functionals may err downhill. rev-vdW-DF2's enthalpy of 1/4 [CuCl]4(g) → Cu(s) + 1/2 Cl2(g) at 25 °C is 0.72 eV, 28% under ωB97M-V's 1.00 (which uses the metal's measured sublimation), and optB88-vdW's is near it. So their growth, above all by the precursor alone, may be false or begin too cold. Any metal from the precursor by itself grows at this compound face's rates, though it would soon cover the face, so such growth may be false. In rev-vdW-DF2 CuCl's dose is over 10,000 times its vapour pressure at 50 °C, so it would probably just condense there. The model doesn't let it, so any growth there may be false. At 225 °C in r²SCAN+rVV10 the cycles don't settle, but swing, and their mean is given. Such swings need the model's uniform layer, and may not be real. In rev-vdW-DF2 at 200 to 400 °C a dose converts or removes nearly all of the main solid in the one layer within reach, so with a deeper reach it might go on. Near or below the simulated amounts of Cu* and Cl*, DFT's layers rebuild the face or react, so their saturation is unsure, and a real face may go on reacting.", "rev-vdW-DF2": 0.0, "r²SCAN+rVV10": 0.0, "optB88-vdW": 0.0, "RPBE": 0.0}], "agreement": {"margin": 25.0, "all methods but RPBE": {"on_each_member's_sign": {"agree": 0, "disagree": 0, "too_close_to_tell": 3}, "on_each_pair's_order": {"agree": 0, "disagree": 0, "too_close_to_tell": 3}}, "all methods": {"on_each_member's_sign": {"agree": 0, "disagree": 0, "too_close_to_tell": 3}, "on_each_pair's_order": {"agree": 0, "disagree": 0, "too_close_to_tell": 3}}, "r²SCAN+rVV10 against rev-vdW-DF2": {"on_each_member's_sign": {"agree": 0, "disagree": 0, "too_close_to_tell": 3}, "on_each_pair's_order": {"agree": 0, "disagree": 0, "too_close_to_tell": 3}, "mean_difference": 0.0, "mean_absolute_difference_as_percent_of_the_mean_size": null, "mean_absolute_difference_in_changes_between_members_as_percent_of_their_mean_size": null}, "optB88-vdW against rev-vdW-DF2": {"on_each_member's_sign": {"agree": 0, "disagree": 0, "too_close_to_tell": 3}, "on_each_pair's_order": {"agree": 0, "disagree": 0, "too_close_to_tell": 3}, "mean_difference": 0.0, "mean_absolute_difference_as_percent_of_the_mean_size": null, "mean_absolute_difference_in_changes_between_members_as_percent_of_their_mean_size": null}, "RPBE against rev-vdW-DF2": {"on_each_member's_sign": {"agree": 0, "disagree": 0, "too_close_to_tell": 3}, "on_each_pair's_order": {"agree": 0, "disagree": 0, "too_close_to_tell": 3}, "mean_difference": 0.0, "mean_absolute_difference_as_percent_of_the_mean_size": null, "mean_absolute_difference_in_changes_between_members_as_percent_of_their_mean_size": null}}}]}